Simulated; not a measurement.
{"formula": "FrAtBr2", "space_group": "R-3m", "property": "band gap", "method": {"name": "HSE06, without phonons or spin–orbit coupling, but for the values that name the coupling", "program": "dft", "known_error": "We have no test against measurement on compounds of Po or At, and in our tests on 56 of Tl, Pb or Bi, HSE06 without spin–orbit coupling missed the measured gap by 0.5 eV on average, and was usually too wide."}, "notes": ["HSE06's band edges were sought on its k-mesh, at points where the ground state's bands lie at or near their edges, and where its own levels pointed to a narrower gap. So a place that symmetry doesn't fix is usually taken from those bands, and is only rough.", "The change that spin–orbit coupling makes to the gap is from HSE06 made self-consistent with it.", "In our tests on 16 gaps under 4 eV, HSE06 with the coupling was 0.2 eV narrower than measured on average, and it can be 1 eV narrower in an ionic crystal.", "Coordinates of k are in the reciprocal axes of the conventional cell.", "The remaining notes are on the crystal's structure and ground state.", "Nearly all the compounds of At and Fr from which the hull is built are copies of like elements' compounds, so a missing competing phase is likelier than usual.", "Spin–orbit coupling, left out unless a result names it, is strong in At. In our r²SCAN tests it raised four astatides' formation energies by 0.2 eV per At atom, lowered KAtF₄'s by as much, and narrowed the astatides' gaps by up to 0.9 eV."], "values": {"band_gap_eV": 2.59, "gap_type": "indirect", "valence_top_at": "zone-boundary point k = (0, 0.5, 1)", "conduction_bottom_at": "near k = (0, 0, 0.61)", "least_direct_gap_eV": 3.01, "least_direct_gap_at": "near k = (0, 0.57, 0.71)", "band_gap_with_spin_orbit_eV": 2.19, "least_direct_gap_with_spin_orbit_eV": 2.57}, "structure": {"cell": {"a": 6.559, "c": 13.097}, "sites": [["Fr", "3a", 0, 0, 0], ["At", "3b", 0, 0, 0.5], ["Br", "6c", 0, 0, 0.2877]], "relaxed_in": "r²SCAN+rVV10", "starting_structure": "a guess, made by putting other elements into another crystal's structure, with its cell estimated from like compounds, by learned potentials and a fit to DFT's volumes"}, "ground_state": {"method": "r²SCAN+rVV10", "program": "dft", "energy_above_hull_meV_per_atom": 0, "band_gap_eV": 1.93, "band_gap_with_spin_orbit_eV": 1.56, "magnetic_order": "none"}, "run_times": {"this_property": ["HSE06 single point with band energies, 2 runs (4 atoms): 22 s (3×3×3 k-mesh, bands at 4 k-points) and 23 s (4×4×4 k-mesh, bands at 3 k-points) on 16 vCPUs (Intel Xeon).", "HSE06+SOC single point with band energies (4 atoms, 3×3×3 k-mesh, bands at 4 k-points): 2.8 min on 32 vCPUs (Intel Xeon).", "Together these used 1.7 vCPU-hours."]}}